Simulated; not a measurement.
{"formula": "NaLi2PSe4", "space_group": "I-42m", "property": "effective masses", "method": {"name": "r²SCAN without spin–orbit coupling or phonons, as the bare bands' conductivity masses, averaged over each edge's carriers at 300 K", "program": "The DFT code and BoltzTraP2 26.3.1", "known_error": "In our tests against HSE06 with spin–orbit coupling, r²SCAN's mean masses were 8% off for the electrons of 12 semiconductors and 13% off for the holes of nine, which were mostly too light."}, "notes": ["A carrier's mass is the harmonic mean over directions.", "The distance to the next band is the least at one k-point, among the states within 0.1 eV of the edge.", "Coordinates of k are in the reciprocal axes of the conventional cell.", "The remaining notes are on the crystal's structure and ground state.", "The gap in r²SCAN is typically 20 to 30% too narrow, by our tests."], "structure": {"cell": {"a": 6.63, "c": 8.506}, "sites": [["Na", "2a", 0, 0, 0], ["Li", "4d", 0, 0.5, 0.25], ["P", "2b", 0, 0, 0.5], ["Se", "8i", 0.1952, 0.1952, 0.3537]], "relaxed_in": "r²SCAN", "starting_structure": "a guess, made by putting other elements into another crystal's structure, and relaxing or resizing it with learned potentials"}, "values": {"electron_mass_mₑ": 0.57, "electron_masses_by_direction_mₑ": {"in the ab plane": 0.62, "along c": 0.51}, "electron_density_of_states_mass_mₑ": 0.57, "effective_density_of_conduction_states_at_300_K_per_cm3": 1.1e+19, "conduction_bottom_at": "zone-boundary point k = (0, 0, 1)", "distance_to_the_next_conduction_band_eV": 1.86, "hole_mass_mₑ": 1.8, "hole_masses_by_direction_mₑ": {"in the ab plane": 2.2, "along c": 1.3}, "hole_density_of_states_mass_mₑ": 1.7, "effective_density_of_valence_states_at_300_K_per_cm3": 5.6e+19, "valence_top_at": "zone-boundary point k = (0, 0, 1)", "distance_to_the_next_valence_band_eV": 0.06}, "ground_state": {"method": "r²SCAN", "program": "dft", "energy_above_hull_meV_per_atom": 0, "magnetic_order": "none"}, "run_times": {"this_property": ["r²SCAN single point with band energies, 3 runs (8 atoms, 75 k-points): from 8 s (bands at 40 k-points) to 29 s (bands at 152 k-points) on 4 vCPUs, summing to 65 s.", "r²SCAN single point with band energies, 2 runs (8 atoms, 75 k-points, bands at 320 k-points): 8 to 10 s each on 16 vCPUs (AMD EPYC).", "BoltzTraP2, band interpolation and Boltzmann transport (8 atoms, 4 bands, 325 irreducible k-points): 4 s on 4 vCPUs (AMD EPYC).", "Together these used 9.4 vCPU-minutes."]}}